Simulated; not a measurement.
{"formula": "RaHfSi3O9", "space_group": "P-6c2", "property": "orbital make-up of the electronic states", "method": {"name": "r²SCAN, with Löwdin's projections of the states", "program": "our DFT code", "known_error": "In our tests on 61 crystals, our DFT code and VASP agreed within 0.05 eV on a centre and 1 point on a share nine times in ten, but another choice of orbitals often changes a share by 10 to 60% of itself, and typically moves a centre by 0.1 eV, or by 0.3 for an early metal's d and 0.7 for a metal's p."}, "notes": ["Our DFT code projects the states on free atoms' orbitals, made orthogonal by Löwdin's method, and our own script averages over energy, so counts and shares are approximate.", "A shell's centre is the mean energy of the middle 80% of its filled states, over all its element's atoms, and its marks are the means around their 10% and 90% points. Its count includes its share of the bonds, so a formally empty shell has one too.", "What a shell has below the lowest energy that is counted, as in the 2s bands of N, O and F, is left out, so its count can be short.", "Energies are from the valence-band top, and states are counted down to −12 eV. A shell may have gaps between its marks, so its centre is a mean and needn't be a level. Weight in a distant band can pull a mark far out, and the centre too.", "The shares of the highest filled and the lowest empty state are means over any states that are degenerate with them. Those within 0.3 eV can differ, since a flatter band nearby can outweigh that state.", "The empty d shell of Ra is projected on for the shares, and not for the counts.", "The d shell of Ra is wide enough to take in part of the neighbours' states, so its weight in the filled states can be too high.", "These states are calculated without spin–orbit coupling, which would split Hf 5d.", "The remaining notes are on the crystal's structure and ground state.", "Nearly all the compounds of Ra from which the hull is built are copies of like elements' compounds, so a missing competing phase is likelier than usual.", "The gap in r²SCAN is typically 20 to 30% too narrow, by our tests."], "caution": "Some of these results are doubtful; see the notes after them.", "values": {"filled_shells": {"Hf 5d": {"electrons_per_atom": 1.7, "centre_eV": -3.28, "lower_mark_eV": -5.4, "upper_mark_eV": -1.4}, "Si 3p": {"electrons_per_atom": 0.9, "centre_eV": -4.32, "lower_mark_eV": -6.7, "upper_mark_eV": -1.9}, "O 2p": {"electrons_per_atom": 5.2, "centre_eV": -2.53, "lower_mark_eV": -5.8, "upper_mark_eV": -0.6}}, "shares_within_0.3_eV_of_the_valence_band_top_percent": {"O 2p": 97, "Ra 6d": 1, "the rest": 1}, "shares_within_0.3_eV_of_the_conduction_band_bottom_percent": {"Ra 6d": 24, "O 2p": 3, "Si 3p": 2, "Hf 5d": 1, "the rest": 70}, "shares_of_the_highest_filled_state_percent": {"O 2p": 99, "the rest": 1}, "shares_of_the_lowest_empty_state_percent": {"Ra 6d": 17, "Si 3p": 1, "O 2p": 1, "the rest": 80}}, "structure": {"cell": {"a": 6.842, "c": 10.029}, "sites": [["Ra", "2a", 0, 0, 0], ["Hf", "2c", "1/3", "2/3", 0], ["Si", "6k", 0.4494, 0.0534, 0.25], ["O", "6k", 0.421, 0.2788, 0.25], ["O", "12l", 0.0864, 0.4149, 0.117]], "relaxed_in": "r²SCAN", "starting_structure": "a guess, made by putting other elements into another crystal's structure, with its cell estimated from like compounds, by learned potentials and a fit to DFT's volumes"}, "ground_state": {"method": "r²SCAN", "program": "our DFT code", "energy_above_hull_meV_per_atom": 0, "magnetic_order": "none"}, "notes_on_the_results": {"notes": ["The rest of the states lies in shells that aren't named, such as most elements' outer s, or in no orbital, as between the atoms. At the conduction-band bottom it is so large that the named shells are a poor description. Most metals' empty p shells aren't projected on, so their neighbours' counts and shares take in part of that weight."]}, "run_times": {"this_property": ["Our DFT code, r²SCAN single point with density of states, 2 runs (28 atoms, 75 k-points, 600-point k-mesh for the density of states): 62 to 93 s each on 16 vCPUs (Intel Xeon).", "Of these, the runs added for the analysis of the shells (methods run: r²SCAN) used 25 vCPU-minutes.", "Of these, the runs added for the analysis of the band edges (methods run: r²SCAN) used 17 vCPU-minutes.", "A calculation may also rest on runs that weren't added for it."]}}